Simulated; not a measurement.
{"series": "Ideal strengths of cubic perovskite KTaO3", "what_changes": "the load", "about": "These values are gathered from the members' own records, and the series may have further members that aren't given here. A pair of members is compared in the methods that have both. The methods disagree on it if two put it in opposite orders, each by more than any stated margin, and it's otherwise too close to tell if one is within that margin. Signs are counted likewise. A percentage is null where the mean size is within the margin. Agreement between methods doesn't show that they're right.", "quantities": [{"quantity": "the peak stress, in GPa", "methods_and_checks": [{"for": ["tension along [1 0 0]", "tension along [1 1 0]", "tension along [1 1 1]"], "about": "The ideal strength is the first peak of the true stress against the engineering strain, along a path that keeps the cell's periodicity and the symmetry that the load leaves. It is an upper bound for a crystal with no defects, and real ones usually fail far below it. Each functional followed its own path in VASP 6.6.1 (a patched build), but any value of HSE06's is an estimate from a single point. On the cases calculated so far, the main method missed its check against published measurements, most of them taken from abstracts or at second hand: the limit in tension should be at least the strength of the best whiskers, nanowires and sheets, and was 2.4 times that at the median of 31 axes. But it was over 10% below in 5, mostly fcc metals along [1 1 0], whose measurements are themselves doubtful. Over all, the order was right in 84% of the pairs whose measurements differ by over 30%."}, {"for": ["shear on (0 0 1) along [1 0 0]", "shear on (0 0 1) along [1 1 0]", "shear on (1 1 0) along [1 -1 0]"], "about": "The ideal strength is the first peak of the true stress against the engineering strain, along a path that keeps the cell's periodicity and the symmetry that the load leaves. It is an upper bound for a crystal with no defects, and real ones usually fail far below it. Each functional followed its own path in VASP 6.6.1 (a patched build), but any value of HSE06's is an estimate from a single point. On the cases calculated so far, the main method missed its check against published measurements, most of them taken from abstracts or at second hand: a crystal's lowest limit in shear differed from the stress at an indenter's first pop-in by 38% (1.9 GPa) at the median of 22 crystals, and was the higher in 12, and the order was right in 83% of the pairs whose measurements differ by over 30%."}], "members": [{"member": "tension along [1 0 0]", "note": "In r²SCAN the path is already unstable at its first point, a strain of 1.0%, by a soft phonon at Γ. So the crystal wouldn't follow it.", "r2SCAN": 33.8, "PBEsol": 32.5, "RPBE": 26.6, "HSE06": 33.5}, {"member": "tension along [1 1 0]", "note": "In r²SCAN the path is already unstable at its first point, a strain of 1.0%, by a soft phonon at Γ. So the crystal wouldn't follow it. At the highest stress, r²SCAN has a state with moments of up to 0.15 μB that is 0.4 meV an atom lower. On the same structure its stress is about 61.3 GPa, against 62.5 without spin.", "r2SCAN": 62.5, "PBEsol": 59.0, "RPBE": 50.9, "HSE06": 66.5}, {"member": "tension along [1 1 1]", "note": "In r²SCAN the path becomes unstable at about 0.8% strain and 2.19 GPa, which is 3% of its highest stress, by a soft phonon at Γ. Beyond that the crystal would leave this path. It may fail there, or turn into a less symmetric form that carries more, which wasn't followed. At the highest stress, r²SCAN has a state with moments of up to 0.46 μB that is 2.2 meV an atom lower. On the same structure its stress is about 73.4 GPa, against 76.9 without spin.", "r2SCAN": 76.9, "PBEsol": 72.6, "RPBE": 63.8, "HSE06": 84.2}, {"member": "shear on (0 0 1) along [1 0 0]", "note": "In r²SCAN the path becomes unstable at about 2.9% strain and 3.08 GPa, which is 8% of its highest stress, by a soft phonon at Γ. Beyond that the crystal would leave this path. It may fail there, or turn into a less symmetric form that carries more, which wasn't followed.", "r2SCAN": 39.5, "PBEsol": 37.2, "RPBE": 33.3, "HSE06": 40.2}, {"member": "shear on (0 0 1) along [1 1 0]", "note": "In r²SCAN the path becomes unstable at about 3.8% strain and 4.11 GPa, which is 10% of its highest stress, by a soft phonon at Γ. Beyond that the crystal would leave this path. It may fail there, or turn into a less symmetric form that carries more, which wasn't followed.", "r2SCAN": 39.7, "PBEsol": 37.9, "RPBE": 33.9, "HSE06": 40.4}, {"member": "shear on (1 1 0) along [1 -1 0]", "note": "In r²SCAN the path is already unstable at its first point, a strain of 1.4%, by a soft phonon at Γ. So the crystal wouldn't follow it.", "r2SCAN": 32.4, "PBEsol": 31.2, "RPBE": 25.8, "HSE06": 32.2}], "agreement": {"margin": 0.2, "all methods": {"on_each_member's_sign": {"agree": 6, "disagree": 0}, "on_each_pair's_order": {"agree": 14, "disagree": 0, "too_close_to_tell": 1}}, "PBEsol against r2SCAN": {"on_each_member's_sign": {"agree": 6, "disagree": 0}, "on_each_pair's_order": {"agree": 14, "disagree": 0, "too_close_to_tell": 1}, "mean_difference": -2.4, "mean_absolute_difference_as_percent_of_the_mean_size": 5.1, "mean_absolute_difference_in_changes_between_members_as_percent_of_their_mean_size": 7.3}, "RPBE against r2SCAN": {"on_each_member's_sign": {"agree": 6, "disagree": 0}, "on_each_pair's_order": {"agree": 14, "disagree": 0, "too_close_to_tell": 1}, "mean_difference": -8.42, "mean_absolute_difference_as_percent_of_the_mean_size": 17.7, "mean_absolute_difference_in_changes_between_members_as_percent_of_their_mean_size": 17.3}, "HSE06 against r2SCAN": {"on_each_member's_sign": {"agree": 6, "disagree": 0}, "on_each_pair's_order": {"agree": 14, "disagree": 0, "too_close_to_tell": 1}, "mean_difference": 2.03, "mean_absolute_difference_as_percent_of_the_mean_size": 4.6, "mean_absolute_difference_in_changes_between_members_as_percent_of_their_mean_size": 16.4}}}, {"quantity": "the strain at the peak, in per cent", "methods_and_checks": [{"for": ["tension along [1 0 0]", "tension along [1 1 0]", "tension along [1 1 1]"], "about": "The ideal strength is the first peak of the true stress against the engineering strain, along a path that keeps the cell's periodicity and the symmetry that the load leaves. It is an upper bound for a crystal with no defects, and real ones usually fail far below it. Each functional followed its own path in VASP 6.6.1 (a patched build), but any value of HSE06's is an estimate from a single point. On the cases calculated so far, the main method missed its check against published measurements, most of them taken from abstracts or at second hand: the limit in tension should be at least the strength of the best whiskers, nanowires and sheets, and was 2.4 times that at the median of 31 axes. But it was over 10% below in 5, mostly fcc metals along [1 1 0], whose measurements are themselves doubtful. Over all, the order was right in 84% of the pairs whose measurements differ by over 30%."}, {"for": ["shear on (0 0 1) along [1 0 0]", "shear on (0 0 1) along [1 1 0]", "shear on (1 1 0) along [1 -1 0]"], "about": "The ideal strength is the first peak of the true stress against the engineering strain, along a path that keeps the cell's periodicity and the symmetry that the load leaves. It is an upper bound for a crystal with no defects, and real ones usually fail far below it. Each functional followed its own path in VASP 6.6.1 (a patched build), but any value of HSE06's is an estimate from a single point. On the cases calculated so far, the main method missed its check against published measurements, most of them taken from abstracts or at second hand: a crystal's lowest limit in shear differed from the stress at an indenter's first pop-in by 38% (1.9 GPa) at the median of 22 crystals, and was the higher in 12, and the order was right in 83% of the pairs whose measurements differ by over 30%."}], "members": [{"member": "tension along [1 0 0]", "note": "In r²SCAN the path is already unstable at its first point, a strain of 1.0%, by a soft phonon at Γ. So the crystal wouldn't follow it.", "r2SCAN": 22.5, "PBEsol": 22.5, "RPBE": 22.5}, {"member": "tension along [1 1 0]", "note": "In r²SCAN the path is already unstable at its first point, a strain of 1.0%, by a soft phonon at Γ. So the crystal wouldn't follow it. At the highest stress, r²SCAN has a state with moments of up to 0.15 μB that is 0.4 meV an atom lower. On the same structure its stress is about 61.3 GPa, against 62.5 without spin.", "r2SCAN": 37.5, "PBEsol": 37.5, "RPBE": 35.0}, {"member": "tension along [1 1 1]", "note": "In r²SCAN the path becomes unstable at about 0.8% strain and 2.19 GPa, which is 3% of its highest stress, by a soft phonon at Γ. Beyond that the crystal would leave this path. It may fail there, or turn into a less symmetric form that carries more, which wasn't followed. At the highest stress, r²SCAN has a state with moments of up to 0.46 μB that is 2.2 meV an atom lower. On the same structure its stress is about 73.4 GPa, against 76.9 without spin.", "r2SCAN": 50.0, "PBEsol": 47.5, "RPBE": 47.5}, {"member": "shear on (0 0 1) along [1 0 0]", "note": "In r²SCAN the path becomes unstable at about 2.9% strain and 3.08 GPa, which is 8% of its highest stress, by a soft phonon at Γ. Beyond that the crystal would leave this path. It may fail there, or turn into a less symmetric form that carries more, which wasn't followed.", "r2SCAN": 38.5, "PBEsol": 38.5, "RPBE": 35.0}, {"member": "shear on (0 0 1) along [1 1 0]", "note": "In r²SCAN the path becomes unstable at about 3.8% strain and 4.11 GPa, which is 10% of its highest stress, by a soft phonon at Γ. Beyond that the crystal would leave this path. It may fail there, or turn into a less symmetric form that carries more, which wasn't followed.", "r2SCAN": 42.0, "PBEsol": 42.0, "RPBE": 38.5}, {"member": "shear on (1 1 0) along [1 -1 0]", "note": "In r²SCAN the path is already unstable at its first point, a strain of 1.4%, by a soft phonon at Γ. So the crystal wouldn't follow it.", "r2SCAN": 28.0, "PBEsol": 28.0, "RPBE": 28.0}], "agreement": {"margin": 2.0, "all methods": {"on_each_member's_sign": {"agree": 6, "disagree": 0}, "on_each_pair's_order": {"agree": 14, "disagree": 0, "too_close_to_tell": 1}}, "PBEsol against r2SCAN": {"on_each_member's_sign": {"agree": 6, "disagree": 0}, "on_each_pair's_order": {"agree": 14, "disagree": 0, "too_close_to_tell": 1}, "mean_difference": -0.417, "mean_absolute_difference_as_percent_of_the_mean_size": 1.1, "mean_absolute_difference_in_changes_between_members_as_percent_of_their_mean_size": 6.9}, "RPBE against r2SCAN": {"on_each_member's_sign": {"agree": 6, "disagree": 0}, "on_each_pair's_order": {"agree": 14, "disagree": 0, "too_close_to_tell": 1}, "mean_difference": -2.0, "mean_absolute_difference_as_percent_of_the_mean_size": 5.5, "mean_absolute_difference_in_changes_between_members_as_percent_of_their_mean_size": 15.5}}}]}